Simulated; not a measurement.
{"material": "Imma NiFe₂O₄(100) [spinel (110)] on P-4m2 AlInAs₂(112) [zincblende (110)]", "family": "junctions of semiconductors and insulators", "design": {"substrate": "AlInAs2", "film": "NiFe2O4", "fit": 1}, "method": "One abrupt interface between two stoichiometric slabs in vacuum, at 0 K, with the film strained to the substrate. Indices are on the axes of each space group's standard setting. Each crystal was relaxed beforehand in r²SCAN+rVV10 in VASP. The learned potential PET-MAD ranked its faces and endings, and with D3 chose the arrangement, and but for magnetic metals and some other magnets set the film's thinning and inner displacements and each slab's far face, which DFT holds as they are. r²SCAN+rVV10 in our DFT code (PAW, 480 eV, dipole correction) relaxed up to 6 Å on each side of the interface, and the same atoms of each slab alone, for up to three pairs of endings. The values are those of the pair with the highest work of separation less the cost of its two cuts, which is the potential's less what the bare slabs gain in DFT. Band edges are those of the unstrained bulk crystals in HSE06, plus any spin–orbit shift from r²SCAN in VASP, lined up by the atoms' potentials in each slab's middle, and followed to the interface along any field there.", "check_against_measurements": {"summary": "The valence offsets were compared with published measurements on 103 pairs, whatever face was measured, and the conduction offsets on 40, many of them derived from measured gaps. They were 0.91 and 0.93 eV off (root mean square). Half of the valence offsets were within 0.38 eV, but 19 missed by over 1 eV, and the worst by 3.9 eV. Sorted afterwards, those with a face that is said to be made neutral by a partly filled plane, or with a warning of a field, did no better than predicting no change, and those with a gap of over 6 eV were about 1.2 eV off. The work and the dipole are unchecked. About a fifth of the library was added after this comparison: most of its magnets, ordered alloys and semimetals, every crystal of over 24 atoms, and those with Pr, Nd or a noble gas.", "properties": {"valence offset": {"bar": "missed, with a mean error in a change of 0.92 eV, against a bar of 0.35 and 1.76 for predicting no change", "least_change_taken_as_resolved": "0.95 eV"}, "conduction offset": {"bar": "missed, with a mean error in a change of 0.70 eV, against a bar of 0.35 and 1.42 for predicting no change", "least_change_taken_as_resolved": "0.95 eV"}}}, "warnings": ["HSE06 can miss a magnet's gap by over 1 eV. It makes those of iron(III)'s and chromium(III)'s oxides too wide, and those of manganese(II)'s compounds too narrow.", "AlInAs₂ is a small ordered cell, which stands for a crystal whose mixed atoms are usually disordered. Its gap and band edges may differ from a random one's by a few tenths of an eV.", "NiFe₂O₄ is an ordered cell, which stands for a crystal whose mixed atoms are usually disordered.", "Nothing tests how far the two crystals would react in time, or whether this interface could be grown. Other faces, endings or oxygen contents can give very different values."], "caution": "Some of these results are doubtful; see the notes after them.", "substrate": {"formula": "AlInAs2", "space_group": "P-4m2", "lattice_lengths_A": [4.14, 4.14, 5.898], "face": "(112)", "cells_in_the_ending": 1, "outer_planes_before_relaxing": "AlInAs₂, AlInAs₂ at 2.2 Å", "on_the_relaxed_bare_face": "each element's outermost atom lies at a depth of 0.0 Å for As, 0.7 Å for In and 0.8 Å for Al", "hse06_gap_eV": 1.4, "r2scan_rvv10_gap_without_spin_orbit_coupling_eV": 1.22, "spin_orbit_coupling_included": true, "bare_ionisation_energy_eV": 5.35, "bare_electron_affinity_eV": 3.95}, "film": {"formula": "NiFe2O4", "space_group": "Imma", "lattice_lengths_A": [5.864, 5.865, 8.24], "face": "(100)", "cells_in_the_ending": 1, "outer_planes_before_relaxing": "FeO₂, Ni₂Fe₂O₄ at 1.5 Å, Fe₂O₄ at 3.0 Å (the cut goes through a plane of Fe₂O₄, and leaves it partly filled, with FeO₂)", "on_the_relaxed_bare_face": "each element's outermost atom lies at a depth of 0.0 Å for O, 0.1 Å for Fe and 1.5 Å for Ni", "note": "The lattice lengths are the unstrained crystal's, and the bare levels the strained film's.", "hse06_gap_eV": 2.51, "r2scan_rvv10_gap_without_spin_orbit_coupling_eV": 0.65, "spin_orbit_coupling_included": false, "bare_ionisation_energy_eV": 6.87, "bare_electron_affinity_eV": 4.35}, "fit": "1 cell of NiFe₂O₄(100) on 1 of AlInAs₂(112), with [010] along [1-10], in 48.7 Å² and 156 atoms; the film is strained by +0.9% and −0.2% in the plane and +0.3% along its normal", "values": {"valence_offset_eV": -1.3, "conduction_offset_eV": -0.19, "work_of_separation_J_per_m2": 1.61, "shortest_distance_across_A": 1.78, "interface_dipole_eV": 0.21, "alignment": "staggered (type II), with the lower conduction edge in NiFe₂O₄ and the higher valence edge in AlInAs₂"}, "standard_errors": {}, "definitions": {"valence_offset_eV": "The film's valence edge less the substrate's.", "conduction_offset_eV": "The film's conduction edge less the substrate's.", "work_of_separation_J_per_m2": "The energy to part the interface into two relaxed slabs, with the film still strained.", "shortest_distance_across_A": "The shortest distance between an atom of the substrate and one of the film.", "interface_dipole_eV": "How far joining raises the film's levels against the substrate's, from where a common vacuum level puts them."}, "search": ["the learned potential PET-MAD, with D3's dispersion, relaxed 32 placings, and has a work of separation of 1.55 J/m² for this one", "AlInAs₂ ends, before relaxing and in one cell of its face, in AlInAs₂, AlInAs₂ at 2.2 Å", "NiFe₂O₄ ends, before relaxing and in one cell of its face, in FeO₂, Ni₂Fe₂O₄ at 1.5 Å, Fe₂O₄ at 3.0 Å (the cut goes through a plane of Fe₂O₄, and leaves it partly filled, with FeO₂)", "AlInAs₂'s indices are on its ordered cell's axes, and its (112) is the (110) face of its parent zincblende", "NiFe₂O₄'s indices are on its ordered cell's axes, and its (100) is the (110) face of its parent spinel", "the potential has no spin, and was given Mg in place of Ni and Ga in place of Fe"], "other_endings": [], "bonding": "shortest distance across 1.78 Å (O–Al, the film's atom first); contacts within 1.17 times their covalent radii and 0.7 Å of both atoms' shortest: O–Al 2.1 per nm² at 1.78 Å, O–In 2.1 per nm² at 2.28 Å, Fe–As 2.1 per nm² at 2.55 Å, Ni–As 2.1 per nm² at 2.73 Å", "magnetism": ["bulk NiFe₂O₄ is ferrimagnetic, with 1.5 µB on Ni, 4.0 µB on Fe and 3.8 µB on Fe (opposed) and 2.0 µB for each formula unit, which came lowest from 7 collinear starts in VASP's r²SCAN before it was relaxed, by 57 meV for each magnetic atom; longer and non-collinear orders weren't tried, and the real crystal's may differ", "in our DFT code's spheres, which differ from VASP's, its magnetic atoms nearest the interface have 3.5 µB on Fe, against 3.4 µB on Fe at the bare face; inside the slab they have 3.5 to 3.8 µB on Fe and 1.6 µB on Ni", "with spins started as in the bulk, the joined cell has 32.0 µB, and its parts 32.0"], "moments_of_the_structures_atoms_bohr_magnetons": [-0.0, 0.0, 0.0, 0.0, 0.0, -0.0, 0.0, 0.0, 0.0, 0.0, 0.0, -0.0, 0.0, 0.0, -0.0, 0.0, -0.0, 0.0, 0.0, 0.0, 0.0, -0.0, 0.0, 0.0, 0.0, 0.0, 0.0, -0.0, 0.0, 0.0, -0.0, 0.0, -0.01, 0.0, 0.0, 0.01, 0.01, -0.0, 0.01, 0.01, 0.05, 0.0, 0.0, -0.01, 0.05, 3.34, 0.25, 1.54, 1.54, -3.26, -3.51, 0.04, 0.06, 0.04, 0.06, 0.03, 0.11, 3.67, 3.72, -0.01, 0.1, 1.55, 1.55, -3.54, -3.52, 0.11, 0.05, 0.11, 0.05, 0.05, 0.04, 3.74, 3.74, 0.06, 0.03, 1.56, 1.56, -3.53, -3.53, 0.09, 0.11, 0.09, 0.11, 0.04, 0.05, 3.75, 3.75, 0.04, 0.04, 1.56, 1.56, -3.53, -3.53, 0.1, 0.1, 0.1, 0.1, 0.04, 0.04, 3.75, 3.75, 0.04, 0.04, 1.56, 1.56, -3.53, -3.53, 0.1, 0.1, 0.1, 0.1, 0.04, 0.04, 3.75, 3.75, 0.04, 0.04, 1.56, 1.56, -3.53, -3.53, 0.1, 0.11, 0.1, 0.11, 0.04, 0.06, 3.74, 3.74, 0.04, 0.05, 1.55, 1.54, -3.54, -3.54, 0.11, 0.05, 0.11, 0.06, 0.06, 0.03, 3.76, 3.69, 0.1, 0.07, 1.53, 1.53, -3.4, -3.43, 0.01, 0.1, 0.01, 0.09, 0.15, 3.47, 0.06], "structure": {"cell_A": [[5.855, 0.0, 0.0], [0.0, 8.311, 0.0], [0.0, 0.0, 60.48]], "symbols": "As In Al As As In Al As As In Al As As In Al As As In Al As As In Al As As In Al As As In Al As As In Al As As In Al As As In Al As O Fe O Ni Ni Fe Fe O O O O O O Fe Fe O O Ni Ni Fe Fe O O O O O O Fe Fe O O Ni Ni Fe Fe O O O O O O Fe Fe O O Ni Ni Fe Fe O O O O O O Fe Fe O O Ni Ni Fe Fe O O O O O O Fe Fe O O Ni Ni Fe Fe O O O O O O Fe Fe O O Ni Ni Fe Fe O O O O O O Fe Fe O O Ni Ni Fe Fe O O O O O Fe O", "substrate_atoms": 44, "positions_from_the_learned_potential_A": [[4.31, 1.82, 7.37], [5.43, 4.05, 8.14], [5.42, 8.14, 8.18], [4.11, 6.2, 7.55], [1.46, 8.08, 9.7], [2.95, 1.93, 9.65], [2.93, 6.1, 9.71], [1.48, 4.1, 9.89], [4.37, 6.02, 11.74], [5.83, 8.2, 11.88], [5.84, 4.03, 11.87], [4.35, 2.05, 11.91], [1.46, 3.96, 13.83], [2.93, 6.12, 13.92], [2.93, 1.97, 13.92], [1.46, 8.29, 14.01], [4.39, 1.9, 15.91], [5.85, 4.06, 16.0], [0.0, 8.22, 16.0], [4.39, 6.23, 16.09], [1.46, 8.14, 17.99], [2.93, 2.0, 18.08], [2.93, 6.16, 18.08], [1.46, 4.17, 18.17], [4.39, 6.08, 20.07], [0.0, 8.25, 20.16], [5.85, 4.09, 20.16], [4.39, 2.11, 20.24], [1.46, 4.02, 22.14], [2.93, 6.19, 22.23], [2.93, 2.03, 22.23], [1.46, 0.04, 22.32], [4.34, 1.92, 24.27], [5.77, 4.1, 24.23], [0.02, 8.3, 24.33], [4.41, 6.32, 24.39], [1.4, 8.15, 26.38], [2.87, 1.99, 26.48], [2.95, 6.24, 26.36], [1.54, 4.23, 26.24], [4.13, 6.13, 28.49], [5.67, 8.28, 28.54], [0.03, 4.59, 28.06], [4.55, 2.33, 28.54], [4.32, 5.59, 53.11], [4.31, 7.34, 52.86], [4.31, 0.82, 53.01], [5.64, 1.38, 51.6], [2.97, 1.38, 51.6], [1.38, 6.64, 51.17], [4.31, 4.46, 51.64], [5.78, 3.34, 51.53], [5.75, 7.57, 51.52], [2.84, 3.34, 51.53], [2.86, 7.56, 51.52], [1.38, 1.35, 50.29], [4.31, 1.14, 50.12], [1.38, 3.35, 50.31], [4.31, 7.54, 50.02], [1.38, 5.29, 50.02], [4.31, 5.61, 50.07], [2.86, 5.38, 48.65], [5.75, 5.38, 48.65], [4.31, 2.27, 48.62], [1.38, 0.4, 48.66], [2.88, 7.51, 48.65], [2.76, 3.33, 48.65], [5.74, 7.51, 48.65], [0.01, 3.33, 48.65], [4.31, 5.59, 47.26], [1.38, 5.27, 47.26], [4.31, 7.51, 47.19], [1.38, 3.35, 47.19], [4.31, 1.12, 47.12], [1.38, 1.43, 47.12], [5.77, 1.28, 45.72], [2.85, 1.27, 45.72], [1.38, 6.31, 45.72], [4.31, 4.55, 45.72], [5.81, 3.37, 45.72], [5.74, 7.49, 45.72], [2.81, 3.37, 45.72], [2.88, 7.49, 45.72], [1.38, 1.43, 44.32], [4.31, 1.12, 44.32], [1.38, 3.35, 44.25], [4.31, 7.51, 44.25], [1.38, 5.27, 44.18], [4.31, 5.59, 44.17], [2.85, 5.43, 42.78], [5.77, 5.43, 42.78], [4.31, 2.16, 42.78], [1.38, 0.39, 42.78], [2.88, 7.53, 42.78], [2.81, 3.33, 42.78], [5.73, 7.53, 42.78], [5.81, 3.33, 42.78], [4.31, 5.59, 41.38], [1.38, 5.27, 41.38], [4.31, 7.51, 41.31], [1.38, 3.35, 41.31], [4.31, 1.12, 41.23], [1.38, 1.43, 41.23], [5.77, 1.28, 39.84], [2.85, 1.27, 39.84], [1.38, 6.31, 39.84], [4.31, 4.55, 39.83], [5.81, 3.37, 39.83], [5.74, 7.49, 39.83], [2.81, 3.37, 39.84], [2.88, 7.49, 39.84], [1.38, 1.43, 38.44], [4.31, 1.12, 38.44], [1.38, 3.35, 38.36], [4.31, 7.51, 38.36], [1.38, 5.27, 38.29], [4.31, 5.59, 38.29], [2.85, 5.43, 36.89], [5.77, 5.43, 36.89], [4.31, 2.16, 36.89], [1.38, 0.39, 36.89], [2.88, 7.53, 36.89], [2.81, 3.33, 36.89], [5.73, 7.53, 36.89], [5.81, 3.33, 36.89], [4.31, 5.59, 35.5], [1.38, 5.27, 35.5], [4.31, 7.51, 35.42], [1.38, 3.35, 35.42], [4.31, 1.12, 35.35], [1.38, 1.43, 35.35], [5.75, 1.27, 33.95], [2.85, 1.26, 33.96], [1.39, 6.41, 33.99], [4.31, 4.51, 33.96], [5.82, 3.36, 34.0], [5.68, 7.5, 33.91], [2.79, 3.36, 33.98], [2.93, 7.5, 33.96], [1.38, 1.42, 32.61], [4.29, 1.15, 32.46], [1.37, 3.4, 32.63], [4.3, 7.5, 32.36], [1.37, 5.32, 32.45], [4.29, 5.49, 32.35], [2.77, 5.45, 30.96], [5.79, 5.43, 31.06], [4.24, 2.28, 31.0], [1.42, 0.17, 31.26], [2.86, 7.41, 31.14], [2.7, 3.37, 31.11], [5.76, 7.46, 30.99], [5.8, 3.32, 31.22], [1.14, 4.77, 29.47], [1.28, 2.93, 29.91], [1.4, 1.14, 29.64]], "relaxed_positions_A": [[4.31, 1.82, 7.37], [5.43, 4.05, 8.14], [5.42, 8.14, 8.18], [4.11, 6.2, 7.55], [1.46, 8.08, 9.7], [2.95, 1.93, 9.65], [2.93, 6.1, 9.71], [1.48, 4.1, 9.89], [4.37, 6.02, 11.74], [5.83, 8.2, 11.88], [5.84, 4.03, 11.87], [4.35, 2.05, 11.91], [1.46, 3.96, 13.83], [2.93, 6.12, 13.92], [2.93, 1.97, 13.92], [1.46, 8.29, 14.01], [4.39, 1.9, 15.91], [5.85, 4.06, 16.0], [0.0, 8.22, 16.0], [4.39, 6.23, 16.09], [1.46, 8.14, 17.99], [2.93, 2.0, 18.08], [2.93, 6.16, 18.08], [1.46, 4.17, 18.17], [4.39, 6.08, 20.07], [0.0, 8.25, 20.16], [5.85, 4.09, 20.16], [4.39, 2.11, 20.24], [1.46, 4.02, 22.14], [2.93, 6.19, 22.23], [2.93, 2.03, 22.23], [1.46, 0.04, 22.32], [4.34, 1.92, 24.26], [5.76, 4.1, 24.23], [0.02, 8.29, 24.33], [4.39, 6.32, 24.42], [1.36, 8.16, 26.41], [2.86, 1.99, 26.46], [2.9, 6.22, 26.41], [1.5, 4.22, 26.27], [4.05, 6.11, 28.59], [5.57, 8.28, 28.55], [-0.01, 4.59, 28.12], [4.47, 2.38, 28.54], [4.33, 5.59, 53.11], [4.33, 7.34, 52.86], [4.33, 0.81, 53.01], [5.66, 1.38, 51.6], [2.99, 1.37, 51.6], [1.4, 6.63, 51.17], [4.33, 4.46, 51.64], [5.79, 3.34, 51.54], [5.77, 7.57, 51.52], [2.86, 3.34, 51.54], [2.88, 7.56, 51.52], [1.4, 1.35, 50.29], [4.33, 1.14, 50.12], [1.4, 3.35, 50.31], [4.33, 7.54, 50.02], [1.4, 5.29, 50.02], [4.33, 5.61, 50.07], [2.88, 5.38, 48.65], [5.77, 5.38, 48.65], [4.33, 2.26, 48.63], [1.4, 0.4, 48.66], [2.9, 7.51, 48.65], [2.78, 3.33, 48.65], [5.76, 7.51, 48.65], [0.03, 3.33, 48.65], [4.33, 5.59, 47.26], [1.4, 5.27, 47.26], [4.33, 7.51, 47.19], [1.4, 3.35, 47.19], [4.33, 1.12, 47.12], [1.4, 1.43, 47.12], [5.79, 1.27, 45.72], [2.86, 1.27, 45.72], [1.4, 6.31, 45.72], [4.33, 4.55, 45.72], [5.83, 3.37, 45.72], [5.75, 7.48, 45.72], [2.83, 3.37, 45.72], [2.9, 7.48, 45.72], [1.4, 1.43, 44.32], [4.33, 1.12, 44.32], [1.4, 3.35, 44.25], [4.33, 7.51, 44.25], [1.4, 5.27, 44.18], [4.33, 5.59, 44.18], [2.86, 5.43, 42.78], [5.79, 5.43, 42.78], [4.33, 2.16, 42.78], [1.4, 0.39, 42.78], [2.9, 7.53, 42.78], [2.83, 3.33, 42.78], [5.75, 7.53, 42.78], [5.83, 3.33, 42.78], [4.33, 5.59, 41.38], [1.4, 5.27, 41.38], [4.33, 7.51, 41.31], [1.4, 3.35, 41.31], [4.33, 1.12, 41.24], [1.4, 1.43, 41.23], [5.79, 1.27, 39.84], [2.86, 1.27, 39.84], [1.4, 6.31, 39.84], [4.33, 4.55, 39.84], [5.83, 3.37, 39.84], [5.75, 7.48, 39.84], [2.83, 3.37, 39.84], [2.9, 7.48, 39.84], [1.4, 1.43, 38.44], [4.33, 1.12, 38.44], [1.4, 3.35, 38.37], [4.33, 7.51, 38.37], [1.4, 5.27, 38.29], [4.33, 5.59, 38.29], [2.86, 5.43, 36.9], [5.79, 5.43, 36.9], [4.33, 2.16, 36.9], [1.4, 0.39, 36.89], [2.9, 7.53, 36.89], [2.83, 3.33, 36.89], [5.75, 7.53, 36.9], [5.83, 3.33, 36.9], [4.33, 5.59, 35.5], [1.4, 5.27, 35.5], [4.33, 7.51, 35.42], [1.4, 3.35, 35.42], [4.33, 1.12, 35.35], [1.4, 1.43, 35.35], [5.78, 1.26, 33.94], [2.88, 1.25, 33.95], [1.41, 6.44, 33.99], [4.32, 4.47, 33.98], [5.82, 3.34, 33.99], [5.72, 7.51, 33.93], [2.82, 3.34, 33.98], [2.94, 7.51, 33.97], [1.41, 1.38, 32.6], [4.32, 1.16, 32.49], [1.38, 3.37, 32.61], [4.34, 7.48, 32.34], [1.4, 5.35, 32.43], [4.31, 5.47, 32.38], [2.83, 5.45, 30.94], [5.78, 5.38, 31.05], [4.29, 2.36, 31.08], [1.43, 0.14, 31.2], [2.89, 7.4, 31.13], [2.77, 3.42, 31.11], [5.76, 7.4, 30.97], [5.85, 3.32, 31.18], [1.14, 4.84, 29.46], [1.44, 2.96, 29.8], [1.33, 1.15, 29.64]], "largest_force_eV_per_A": 0.079}, "notes_on_the_results": {"warnings": ["NiFe₂O₄'s bare levels, and so the dipole, are those of its partly filled plane, and may be far from a real surface's. So may the line-up, where the crystals hardly bond."]}, "run_times": ["structure search with the learned potential PET-MAD and D3 (156 atoms): 441 s on 16 vCPUs (AMD EPYC).", "r²SCAN+rVV10 potentials and edges of a bulk crystal in our DFT code, 2 runs (4 to 14 atoms): 4 to 14 s each on 16 vCPUs (AMD EPYC).", "HSE06 band edges of a bulk crystal in our DFT code, 2 runs (4 to 14 atoms): 7 to 34 s each on 16 vCPUs (AMD EPYC).", "r²SCAN+rVV10 relaxation of a slab in our DFT code, 3 runs (44 to 156 atoms): 43 to 3,506 s each on 16 vCPUs (AMD EPYC).", "r²SCAN+rVV10 single point of a slab in our DFT code (156 atoms): 511 s on 60 vCPUs (Intel Xeon).", "r²SCAN+rVV10 single point of a slab in our DFT code, 2 runs (44 to 112 atoms): 47 to 208 s each on 16 vCPUs (AMD EPYC, Intel Xeon)."]}